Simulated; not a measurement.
{"formula": "PtGeAs", "space_group": "P2_1/c", "property": "elastic stiffness", "method": {"name": "r²SCAN, from the stresses under strains of about 1% with the atoms relaxed, at 0 K", "program": "dft", "known_error": "In our tests of r²SCAN on semiconductors and insulators without moments, the bulk modulus was typically 6% from the measured one (167 crystals), and the shear modulus 4%, mostly too high (57). The strained cells have tetrahedra with Blöchl's correction."}, "notes": ["The constants are the independent ones, in Voigt's notation, with x along a and y in the plane of a and b.", "The first three moduli are a polycrystal's, as Hill's means of Reuss's and Voigt's bounds, and they give the sound speeds and the Debye temperature. The hydrostatic bulk modulus is a single crystal's, in the limit of zero pressure. The minimum conductivity is Cahill's estimate of what vibrations alone would carry in the same solid fully disordered, at high temperature, and isn't the crystal's.", "An elastically stable crystal can still have unstable vibrations.", "The values leave out spin–orbit coupling."], "caution": "The crystal's structure or ground state is in some doubt; see the notes after the results.", "values": {"bulk_modulus_GPa": 138, "shear_modulus_GPa": 81.4, "young_modulus_GPa": 204, "poisson_ratio": 0.25, "elastically_stable": true, "elastic_constants_GPa": {"C11": 245, "C12": 71.0, "C13": 80.5, "C22": 322, "C23": 69.5, "C33": 251, "C44": 70.7, "C55": 70.0, "C66": 92.1, "C15": 10.1, "C25": -17.0, "C35": -35.3, "C46": -24.8}, "density_g_per_cm3": 10.4, "hydrostatic_bulk_modulus_GPa": 136, "bulk_modulus_bounds_GPa": [136, 140], "shear_modulus_bounds_GPa": [76.4, 86.4], "universal_anisotropy_index": 0.69, "bulk_over_shear_modulus": 1.69, "young_moduli_along_x_y_z_GPa": [204, 290, 199], "linear_compressibilities_along_x_y_z_per_TPa": [2.5, 2.03, 2.84], "longitudinal_sound_speed_km_per_s": 4.87, "transverse_sound_speed_km_per_s": 2.8, "mean_sound_speed_km_per_s": 3.11, "debye_temperature_K": 351, "minimum_lattice_thermal_conductivity_W_per_m_K": 0.84}, "structure": {"cell": {"a": 6.201, "b": 6.199, "c": 6.295, "beta": 115.29}, "sites": [["Pt", "4e", 0.2335, -0.0006, 0.216], ["Ge", "4e", 0.1629, 0.631, 0.3192], ["As", "4e", 0.3372, 0.1242, 0.6342]], "relaxed_in": "r²SCAN", "starting_structure": "a guess, made by putting other elements into another crystal's structure, and relaxing or resizing it with learned potentials"}, "ground_state": {"method": "r²SCAN", "program": "dft", "energy_above_hull_meV_per_atom": 0, "magnetic_order": "none"}, "notes_on_the_results": {"notes": ["The remaining notes are on the crystal's structure and ground state.", "In r²SCAN, a gap as narrow as this crystal's is often half the real one, or less."]}, "run_times": {"this_property": ["r²SCAN relaxation in a fixed cell for the elastic constants, 8 runs (12 atoms, 11×11×11 k-mesh): from 34 s (5 steps) to 2.5 min (7 steps) on 16 vCPUs, summing to 8.3 min."]}}